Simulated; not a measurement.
{"film": "amorphous In–Ga–Zn oxide (In:Ga:Zn = 2:1:1)", "defect": "one Cl in place of an O", "method": "Plane-wave PAW DFT in our DFT code, at the one k-point (¼, ¼, ¼) and at the film's own fixed lattice. r²SCAN found the structures, with the middle of a smooth cutoff at 330 eV in the searches and then at 540 eV. HSE06, DD-PBE0 and HISS are single points at those structures, at 510 eV. DD-PBE0 has 1/ε∞ = 0.267 of exact exchange, by the film's calculated ε∞, and HISS is a double range-separated hybrid. An even number of electrons was relaxed without spin, and then tested for a lower magnetic state in r²SCAN, but not in the hybrids. \"HSE06, relaxed\" is no single point, but has each structure converged again in HSE06. At each charge DFT relaxed starting structures about the site. Where a first round of those gave a form of the wanted sort, with an even number of electrons, a learned potential proposed more. The lowest form of that sort was taken, which needn't be the lowest in the cell. Where hops were searched, it then settled, step by step, into any lower minimum that it reaches with its charge kept, either over less than 0.2 eV or, if that minimum is no hop away, by a way no higher than its lowest hop. The film wasn't annealed about it. At +1 it's the ion Cl⁻ at the chosen O's site, or within 2.5 Å of it. At −1, r²SCAN searched for a form that traps two further electrons on metals, of which one lies within 4.2 Å of that site or of the ion. Where there is none, or the level (+1/−1) lies over the conduction edge, it's a shallow donor as far as this search shows, and any such trap is at most metastable. Its starts had the ion at or beside its site, so that form and level are for an ion that has had no time to diffuse away. Parting into a neutral vacancy and a distant ion is often lower, and is estimated apart, where both were calculated. That adds the vacancy's formation energy to that of the added ion that is its cell's lowest in r²SCAN, with no interaction or barrier. Charge 0 wasn't searched, since all three traps of one electron that we tested gave it to the band in a larger cell. A hop moves the defect by over 1.5 Å, or changes which anions are bonded to each other. It keeps its charge all the way, and in r²SCAN has a barrier back of at least 0.15 eV. Ways on which the charge leaves for a band weren't aimed at, and don't count. A move of under 2.5 Å counts only if the ion both loses a metal and gains one. Changing places with an O was hardly searched. A hop may only cross the void that it's in, and leaving that can take several times as much, so the lowest doesn't show how mobile it is. Its hops were aimed at places between the film's atoms. Most leave its own site vacant, though an O may move in. Those by way of a second vacancy, which may be far lower, weren't searched. A hop's barrier is r²SCAN's highest saddle over the start, with no zero-point energy or correction for images. Where it has several, those within 0.1 eV of that one were tested too, and some lower ones, as where its prefactor is large. Its rate adds the waiting time over any of them that lengthens the wait by a quarter or more in some method. An untested one may still be the slowest. A rate is along that one way, and counts no time in any minimum but the start. A hop's end may fall further. A single hop may be undone, so these aren't the activation energies of diffusion. Rates are from harmonic transition-state theory with quantum modes and no thermal expansion, times Skodje and Truhlar's tunnelling factor for a parabolic barrier. A prefactor is one saddle's rate divided by exp(−barrier/kT), so it includes the zero-point energy, which the barrier leaves out. Every method's rate has r²SCAN's prefactor, in which any other mode within 15 cm⁻¹ of zero counts as 15. A hop is a site's lowest of its sort in r²SCAN, even where the defect would sooner ionise. A site has no value where none of that sort was converged, and may have none where its search suggests a lower one, so those that have one needn't be typical. Nor has it one in a method in which the hop is shallow, with a filled level at its start or a counted saddle over the conduction edge or within 0.3 eV of it. Of a site's hops that end with the same sort of bonds among anions, only the lowest counts, and none does where a lower way was left unjoined. Two sites that lead to one form and hop count once. Each quantity is over the sites that have it in all the methods shown, if there are at least four, and a method that lacks over a fifth of its sites isn't shown. Any groups are by the metals about the defect's anion at the start.", "film's_making": "The film is modelled by 8 cubic, periodic and stoichiometric cells of 171 atoms, with no surface and no hydrogen of their own. A learned potential cooled each from a melt, at 10 K/ps from 1,900 to 700 K, at no pressure. r²SCAN relaxed the cells to zero pressure, though a cube keeps a shear stress of about 1 GPa, and aged them: it put a vacancy (neutral, and +2) or a proton at each O, or a hydride beside each metal atom, relaxed, undid that and relaxed again, and kept any form that was over 0.04 eV lower with no O–O or metal–metal bond. A wider search can still find lower ones. A sputtered or ALD film isn't made so, and its structure may differ.", "known_errors": {"hops": "At 14 sites of seven such defects in two compositions, r²SCAN's search was repeated with about twice the starts and paths. Two, of F and Cl in an O's place, found lower starts and hadn't ended. Of the others' 14 lowest barriers, eight stayed within 0.05 eV, and six fell, by 3 to 23%, so a lower hop is often missed. Converged again in cells four times as large, in r²SCAN at the lower cutoff, 13 barriers moved by 0.06 eV (root mean square; 4% of their mean), and one of them by about 20%. Another, which moves 26 atoms, didn't converge there. At the same structures, 94 r²SCAN barriers, none of them O₂'s, differed in VASP by 0.05 eV (root mean square; 4% of their mean), and the oxide ion's by 9%. Against the RPA at the same structures, 131 barriers of F, Cl, N₂ and the oxide ion differed by 8% in r²SCAN, 4% in HSE06, 5% in DD-PBE0 and 14% in HISS (root mean squares, over their mean of 1.3 eV). These defects' prefactors weren't tested, and nor was the harmonic approximation."}, "lab_check": {"hops": "We know of no measured barrier or rate that is surely this defect's, so these values are unchecked."}, "density_g/cm³": 6.1, "sites": "8 in 8 cells, each an O that was chosen at random, apart from its cell's others", "of_which_are_in_a_lower_form_of_their_cell,_to_which_the_defect_led,_and_needn't_be_typical": 1, "sites_at_which_a_hop_was_found,_by_charge": {"+1": 8}, "the barrier of the lowest hop found at charge +1 (Cl moves to another place), in eV": {"sites": 8, "mean": {"r²SCAN": 1.76, "HSE06": 1.74, "DD-PBE0": 1.75, "HISS": 1.8, "HSE06, relaxed": 1.74}, "standard_deviation": {"r²SCAN": 0.65, "HSE06": 0.68, "DD-PBE0": 0.69, "HISS": 0.82, "HSE06, relaxed": 0.68}, "least": {"r²SCAN": 0.77, "HSE06": 0.75, "DD-PBE0": 0.74, "HISS": 0.66, "HSE06, relaxed": 0.77}, "most": {"r²SCAN": 2.52, "HSE06": 2.54, "DD-PBE0": 2.59, "HISS": 2.91, "HSE06, relaxed": 2.54}}, "log10 of the rate per second of the lowest hop found at charge +1 (Cl moves to another place), at 100 °C": {"sites": 8, "mean": {"r²SCAN": -11.1, "HSE06": -10.7, "DD-PBE0": -10.8, "HISS": -11.6, "HSE06, relaxed": -10.7}, "standard_deviation": {"r²SCAN": 8.3, "HSE06": 8.7, "DD-PBE0": 8.8, "HISS": 10.4, "HSE06, relaxed": 8.6}}, "log10 of the rate per second of the lowest hop found at charge +1 (Cl moves to another place), at 250 °C": {"sites": 8, "mean": {"r²SCAN": -4.2, "HSE06": -4.0, "DD-PBE0": -4.0, "HISS": -4.6, "HSE06, relaxed": -3.9}, "standard_deviation": {"r²SCAN": 5.8, "HSE06": 6.1, "DD-PBE0": 6.2, "HISS": 7.3, "HSE06, relaxed": 6.0}}, "log10 of the rate per second of the lowest hop found at charge +1 (Cl moves to another place), at 400 °C": {"sites": 8, "mean": {"r²SCAN": -0.4, "HSE06": -0.2, "DD-PBE0": -0.3, "HISS": -0.7, "HSE06, relaxed": -0.2}, "standard_deviation": {"r²SCAN": 4.5, "HSE06": 4.7, "DD-PBE0": 4.7, "HISS": 5.5, "HSE06, relaxed": 4.6}}}